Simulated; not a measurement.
{"formula": "Rb2LiTiSb2", "space_group": "Ibam", "property": "band gap", "method": {"name": "HSE06, without phonons or spin–orbit coupling, but for the values that name the coupling", "program": "dft", "known_error": "In our tests on 44 magnetic insulators of 3d metals, HSE06 missed the measured gap, mostly an edge of absorption, by 0.7 eV on average, and was usually too wide."}, "notes": ["Whether the gap is direct is judged in the zone of the magnetic cell, which is twice as large as the crystal's primitive cell and folds its bands.", "HSE06 can hold up moments and open a false gap in a compound that is really a metal, as many with one d electron or a mixed valence are.", "That is with the moments along c, and is only an estimate, since a magnet's band edges may be other states in the two methods.", "The remaining notes are on the crystal's structure and ground state.", "r²SCAN+rVV10 can choose the wrong magnetic order, or give one to a crystal that really has none."], "structure": {"cell": {"a": 6.941, "b": 16.394, "c": 6.808}, "sites": [["Rb", "8j", 0.2254, 0.1756, 0], ["Li", "4a", 0, 0, 0.25], ["Ti", "4b", 0.5, 0, 0.25], ["Sb", "8j", 0.23, 0.41, 0]], "relaxed_in": "r²SCAN+rVV10", "starting_structure": "a guess, made by putting other elements into another crystal's structure, and relaxing or resizing it with learned potentials"}, "values": {"band_gap_eV": 1.46, "gap_type": "direct", "least_direct_gap_eV": 1.46, "band_gap_with_spin_orbit_eV": 1.46}, "ground_state": {"method": "r²SCAN+rVV10", "program": "dft", "energy_above_hull_meV_per_atom": 0, "band_gap_eV": 0.79, "band_gap_with_spin_orbit_eV": 0.78, "magnetic_order": "antiferromagnetic"}, "notes_on_the_results": {"notes": ["Spin–orbit coupling doesn't change the gap in r²SCAN+rVV10 on this structure, and so is taken not to change HSE06's."]}, "run_times": {"this_property": ["HSE06 single point with band energies (24 atoms, 15 k-points, bands at 9 k-points, spin-polarised): 78 s on 32 vCPUs (AMD EPYC)."]}}